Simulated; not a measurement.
{"formula": "Y3W2N6", "space_group": "I4/mmm", "property": "plasma frequency and Fermi velocity", "method": {"name": "r²SCAN", "program": "The DFT code and BoltzTraP2 26.3.1", "known_error": "In our tests on 28 metals, its plasma frequencies missed the measured ones by 13% in the median and were mostly too high, most of all in the magnets Fe and FeSn, at 1.7 and 2.6 times the measured."}, "notes": ["BoltzTraP2 interpolated the bands from 157 irreducible k-points. The sums over the Fermi surface are at 300 K, without spin–orbit coupling. The plasma frequency is Drude's, unscreened. All electrons are taken to have one mean free path λ, which isn't calculated. Correlations that make electrons heavier are left out."], "values": {"plasma_frequency_eV": 3.63, "rms_fermi_velocity_1e5_m_per_s": 5.65, "resistivity_times_mean_free_path_1e-16_ohm_m2": 22.9, "lowest_plasma_frequency_eV": 1.5, "highest_plasma_frequency_eV": 4.32, "resistivity_times_mean_free_path_along_best_axis_1e-16_ohm_m2": 16.6, "resistivity_times_mean_free_path_along_worst_axis_1e-16_ohm_m2": 91.8}, "structure": {"cell": {"a": 3.929, "c": 18.7}, "sites": [["Y", "2a", 0, 0, 0], ["Y", "4e", 0, 0, 0.1824], ["W", "4e", 0, 0, 0.4061], ["N", "4e", 0, 0, 0.3005], ["N", "8g", 0, 0.5, 0.0858]], "relaxed_in": "r²SCAN", "starting_structure": "a guess, made by putting other elements into a known structure and scaling its cell"}, "ground_state": {"method": "r²SCAN", "program": "dft", "energy_above_hull_meV_per_atom": 103, "magnetic_order": "none"}, "notes_on_the_results": {"notes": ["The plasma frequency is 4.32 eV in the ab plane and 1.50 along c, with a root mean square of 3.63.", "The resistivity times λ is 16.6 × 10⁻¹⁶ Ω m² in the ab plane and 91.8 along c, with a harmonic mean of 22.9."]}, "run_times": {"this_property": ["r²SCAN single point with band energies (11 atoms, 400 k-points, bands at 65 k-points): 13 s on 4 vCPUs (AMD EPYC).", "r²SCAN single point with band energies, 2 runs (11 atoms, 400 k-points): 8 s (bands at 157 k-points) and 9 s (bands at 320 k-points) on 16 vCPUs (AMD EPYC).", "BoltzTraP2, band interpolation and Boltzmann transport, 2 runs (11 atoms, 5 bands): 4 s (65 irreducible k-points) and 4 s (157 irreducible k-points) on 4 vCPUs (Intel Xeon).", "Together these used 5.9 vCPU-minutes."]}}